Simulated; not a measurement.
{"series": "Thermal ALD from Rh(acac)3 and Al(CH3)3", "what_changes": "the film or its face", "about": "These values are gathered from the members' own records, and the series may have further members that aren't given here. A pair of members is compared in the methods that have both. The methods disagree on it if two put it in opposite orders, each by more than any stated margin, and it's otherwise too close to tell if one is within that margin. Signs are counted likewise. A percentage is null where the mean size is within the margin. Agreement between methods doesn't show that they're right.", "quantities": [{"quantity": "the lowest temperature at which one dose of the precursor by itself leaves a C atom a nm² in broken ligands, in K", "methods_and_checks": ["Our own mean-field simulations of thermal ALD on one face of the film, every 25 °C from 50 to 650 °C, with rate constants from plane-wave DFT: rev-vdW-DF2's structures and vibrations, and each functional's single points. Doses are 10 Pa of the precursor for 2 s and 100 Pa of each co-reactant for 10 s. optB88-vdW is close kin to rev-vdW-DF2, and RPBE has no dispersion, which can give a molecule a false barrier to landing. The model has only the film's own surface and buries free carbon only where a quantity says so, so it can miss the decomposition that ends a real window. It assumes that by-products never return, so that an uphill cycle can run, that a dose of Si or B limits itself, and that just one layer of a compound film can react in a cycle, and mixes freely. It also assumes that H and a co-reactant's own species don't crowd the precursor's, though in DFT's layers they do. Many windows rest on that, so a note gives rev-vdW-DF2's value with shared crowding where it differs. Each cycle has its own list of steps, whose choice can change a carbon-bearing precursor's growth hundreds of times, and decide whether there is any. A full layer can jam, since a step's products need their whole size in it, which can give a false lack of growth. Growth can be very sensitive to those sizes: making one residue 7% smaller cut one cycle's a hundredfold, and giving fragments that differ only in H their own sizes, in place of one, moved some onsets by over 200 K, in several functionals alike. Growth counts as the film's where it's near its composition, the precursor doesn't go on depositing with its residues, and no one foreign solid stays favoured, with over one atom a nm² of its foreign elements on the face, through all the doses (in unlimited growth, the precursor's) of the last cycle, or of most of the last ones where they swing. One usually is after some dose, so a real film may be impure. Growth doesn't count as self-limited where a longer dose of the precursor, or of a co-reactant with Al or Zn, was found to raise the deposit steeply, to several layers. All four functionals put every checked deposition from a halide, a carbonyl or RuO4 too far uphill, by about half of its enthalpy's mean size, so a lack of growth, or etching, may be false even where they agree. This model missed our pass mark against published processes (70% of each outcome right, and temperatures within 50 K, better than guessing their median and 75% in order). So did an earlier version, whose cases guided its changes. It ran at its own doses, on flat faces, and is fitted to no case, but wasn't built blind to any. Growth counted, self-limited or not, at any temperature that the paper tried, unless one foreign solid stayed favoured. The figures are rev-vdW-DF2's. Its new cases are too few for a pass. Of 6 processes that grew the metal, it grew it in 3, but all of those are just old cases with one more dose. In 6 that grew an oxide or a nitride, it grew no metal, but nothing else either. For 7 precursors, its temperatures of decomposition were a mean 219 K from the published ones (42% of the absolute temperature; +162 K with its sign), or 120 K (23%; +40 K) if their carbon can become graphite, against 85 K for guessing their median. Many of the published ones are only upper bounds, and one is disputed. On the old cases, which are no test of the changes, it grew the metal in 19 of the 24 that did (RPBE in 4, and rev-vdW-DF2 in 2 if every adsorbate crowds every other), and wrongly in 3 of the 11 that didn't. It was off by 78 K (16%; +58 K) in 18 lowest reported temperatures of growth, against 47 K for guessing, and by 267 K (50%; +255 K) in 8 of decomposition, or 126 K (24%; +37 K) with graphite, against 86 K. Temperatures outside 50 to 650 °C count as those ends, and without graphite 9 of the 15 precursors didn't decompose below 650 °C. Most of the processes that grew the metal burn the ligands of Ru, Rh or Ir, and none confirms the model's growth from a chloride, or of a silicide or an aluminide. The model also missed our pass mark on published processes for Co, Cu, Ni, Pt, W and four nitrides, with no silicide or aluminide among them. They were listed beforehand, but the model was then changed after runs on closely related cycles, and a few weren't calculated. In rev-vdW-DF2 it grew the metal in 13 of 15 that did (7 if every adsorbate crowds every other, and 4 in RPBE), though two of those were only a Cu precursor's own decomposition. The count stayed at 13 until more of nitrogen's steps were added, which made it 14, but that came after these results had been seen, so the gain is no test. It grew the metal in just 2 of 12 more that had been set aside as poorer tests. It grew a conducting nitride in 2 of 10 that did, and only from 450 °C. Of 28 that gave an oxide, another nitride or nothing, it wrongly grew the conductor in 11 (4 with that crowding), and nothing in 14. With O₂ or O₃ as the only co-reactant, all 12 processes of Co, Cu, Ni and W really gave oxides, but it gave the metal in 7. It was off by a mean 122 K (23% of the absolute temperature; +89 K with its sign) in 11 lowest reported temperatures of growth, most of all on the nitrides, against 79 K for guessing their median. In 11 temperatures of decomposition, many only bounds and none on Cu or Ni, it was off by 264 K (51%; +264 K), or 135 K (26%; +84 K) with graphite, against 66 K. Those figures count as 650 °C the 2 that didn't grow below that, and the 7 that didn't decompose (1 with graphite)."], "members": [{"member": "Rh(100)", "note": "None up to 923 K in RPBE. Perhaps lower in rev-vdW-DF2, r²SCAN+rVV10 and optB88-vdW. The precursor's carbon has no sink in the model's main runs, so any that stays shuts the face, and limits the growth by assumption. A lack of deposition by the precursor alone, or a window's upper end, is therefore no sign that it's stable. In the other limit, if its carbon can also become graphite with no barrier, which may be too easy, the precursor alone first goes on depositing at 225 °C in rev-vdW-DF2. Only bare C atoms and chains become graphite, so any other fragments can jam the face, and delay that by over 100 K. Near or below the simulated amounts of C*, DFT's layers rebuild the face or react, so their saturation is unsure, and a real face may go on reacting.", "rev-vdW-DF2": 323.0, "r²SCAN+rVV10": 323.0, "optB88-vdW": 323.0}, {"member": "Rh(111)", "note": "None up to 923 K in RPBE. Perhaps lower in rev-vdW-DF2, r²SCAN+rVV10 and optB88-vdW. The precursor's carbon has no sink in the model's main runs, so any that stays shuts the face, and limits the growth by assumption. A lack of deposition by the precursor alone, or a window's upper end, is therefore no sign that it's stable. In the other limit, if its carbon can also become graphite with no barrier, which may be too easy, the precursor alone first goes on depositing at 225 °C in rev-vdW-DF2. Only bare C atoms and chains become graphite, so any other fragments can jam the face, and delay that by over 100 K. Near or below the simulated amounts of CHC*, DFT's layers rebuild the face or react, so their saturation is unsure, and a real face may go on reacting.", "rev-vdW-DF2": 323.0, "r²SCAN+rVV10": 323.0, "optB88-vdW": 323.0}, {"member": "Rh(211)", "note": "None up to 923 K in RPBE. Perhaps lower in rev-vdW-DF2, r²SCAN+rVV10 and optB88-vdW. In the model all sites are alike, and each fragment and top has the best place that was found, so on this face every site can act as the step's edge, and the terraces have no paths of their own. The precursor's carbon has no sink in the model's main runs, so any that stays shuts the face, and limits the growth by assumption. A lack of deposition by the precursor alone, or a window's upper end, is therefore no sign that it's stable. In the other limit, if its carbon can also become graphite with no barrier, which may be too easy, the precursor alone first goes on depositing at 200 °C in rev-vdW-DF2. Only bare C atoms and chains become graphite, so any other fragments can jam the face, and delay that by over 100 K. Near or below the simulated amounts of C*, DFT's layers rebuild the face or react, so their saturation is unsure, and a real face may go on reacting.", "rev-vdW-DF2": 323.0, "r²SCAN+rVV10": 323.0, "optB88-vdW": 323.0}, {"member": "RhAl(110)", "note": "None up to 923 K in RPBE. Perhaps lower in optB88-vdW. The precursor's carbon has no sink in the model's main runs, so any that stays shuts the face, and limits the growth by assumption. A lack of deposition by the precursor alone, or a window's upper end, is therefore no sign that it's stable. In the other limit, if its carbon can also become graphite with no barrier, which may be too easy, the precursor alone still stops up to 650 °C in rev-vdW-DF2. Other residues, or fragments that don't reach bare C, can still shut the face, so that is no sign of stability either.", "rev-vdW-DF2": 348.0, "r²SCAN+rVV10": 373.0, "optB88-vdW": 323.0}], "agreement": {"margin": 25.0, "all methods": {"on_each_member's_sign": {"agree": 4, "disagree": 0}, "on_each_pair's_order": {"agree": 0, "disagree": 0, "too_close_to_tell": 6}}, "r²SCAN+rVV10 against rev-vdW-DF2": {"on_each_member's_sign": {"agree": 4, "disagree": 0}, "on_each_pair's_order": {"agree": 0, "disagree": 0, "too_close_to_tell": 6}, "mean_difference": 6.25, "mean_absolute_difference_as_percent_of_the_mean_size": 1.9, "mean_absolute_difference_in_changes_between_members_as_percent_of_their_mean_size": null}, "optB88-vdW against rev-vdW-DF2": {"on_each_member's_sign": {"agree": 4, "disagree": 0}, "on_each_pair's_order": {"agree": 0, "disagree": 0, "too_close_to_tell": 6}, "mean_difference": -6.25, "mean_absolute_difference_as_percent_of_the_mean_size": 1.9, "mean_absolute_difference_in_changes_between_members_as_percent_of_their_mean_size": null}}}, {"quantity": "the lowest temperature at which the precursor by itself goes on depositing if its carbon can also become graphite with no barrier, in K", "methods_and_checks": ["Our own mean-field simulations of thermal ALD on one face of the film, every 25 °C from 50 to 650 °C, with rate constants from plane-wave DFT: rev-vdW-DF2's structures and vibrations, and each functional's single points. Doses are 10 Pa of the precursor for 2 s and 100 Pa of each co-reactant for 10 s. optB88-vdW is close kin to rev-vdW-DF2, and RPBE has no dispersion, which can give a molecule a false barrier to landing. The model has only the film's own surface and buries free carbon only where a quantity says so, so it can miss the decomposition that ends a real window. It assumes that by-products never return, so that an uphill cycle can run, that a dose of Si or B limits itself, and that just one layer of a compound film can react in a cycle, and mixes freely. It also assumes that H and a co-reactant's own species don't crowd the precursor's, though in DFT's layers they do. Many windows rest on that, so a note gives rev-vdW-DF2's value with shared crowding where it differs. Each cycle has its own list of steps, whose choice can change a carbon-bearing precursor's growth hundreds of times, and decide whether there is any. A full layer can jam, since a step's products need their whole size in it, which can give a false lack of growth. Growth can be very sensitive to those sizes: making one residue 7% smaller cut one cycle's a hundredfold, and giving fragments that differ only in H their own sizes, in place of one, moved some onsets by over 200 K, in several functionals alike. Growth counts as the film's where it's near its composition, the precursor doesn't go on depositing with its residues, and no one foreign solid stays favoured, with over one atom a nm² of its foreign elements on the face, through all the doses (in unlimited growth, the precursor's) of the last cycle, or of most of the last ones where they swing. One usually is after some dose, so a real film may be impure. Growth doesn't count as self-limited where a longer dose of the precursor, or of a co-reactant with Al or Zn, was found to raise the deposit steeply, to several layers. All four functionals put every checked deposition from a halide, a carbonyl or RuO4 too far uphill, by about half of its enthalpy's mean size, so a lack of growth, or etching, may be false even where they agree. This model missed our pass mark against published processes (70% of each outcome right, and temperatures within 50 K, better than guessing their median and 75% in order). So did an earlier version, whose cases guided its changes. It ran at its own doses, on flat faces, and is fitted to no case, but wasn't built blind to any. Growth counted, self-limited or not, at any temperature that the paper tried, unless one foreign solid stayed favoured. The figures are rev-vdW-DF2's. Its new cases are too few for a pass. Of 6 processes that grew the metal, it grew it in 3, but all of those are just old cases with one more dose. In 6 that grew an oxide or a nitride, it grew no metal, but nothing else either. For 7 precursors, its temperatures of decomposition were a mean 219 K from the published ones (42% of the absolute temperature; +162 K with its sign), or 120 K (23%; +40 K) if their carbon can become graphite, against 85 K for guessing their median. Many of the published ones are only upper bounds, and one is disputed. On the old cases, which are no test of the changes, it grew the metal in 19 of the 24 that did (RPBE in 4, and rev-vdW-DF2 in 2 if every adsorbate crowds every other), and wrongly in 3 of the 11 that didn't. It was off by 78 K (16%; +58 K) in 18 lowest reported temperatures of growth, against 47 K for guessing, and by 267 K (50%; +255 K) in 8 of decomposition, or 126 K (24%; +37 K) with graphite, against 86 K. Temperatures outside 50 to 650 °C count as those ends, and without graphite 9 of the 15 precursors didn't decompose below 650 °C. Most of the processes that grew the metal burn the ligands of Ru, Rh or Ir, and none confirms the model's growth from a chloride, or of a silicide or an aluminide. The model also missed our pass mark on published processes for Co, Cu, Ni, Pt, W and four nitrides, with no silicide or aluminide among them. They were listed beforehand, but the model was then changed after runs on closely related cycles, and a few weren't calculated. In rev-vdW-DF2 it grew the metal in 13 of 15 that did (7 if every adsorbate crowds every other, and 4 in RPBE), though two of those were only a Cu precursor's own decomposition. The count stayed at 13 until more of nitrogen's steps were added, which made it 14, but that came after these results had been seen, so the gain is no test. It grew the metal in just 2 of 12 more that had been set aside as poorer tests. It grew a conducting nitride in 2 of 10 that did, and only from 450 °C. Of 28 that gave an oxide, another nitride or nothing, it wrongly grew the conductor in 11 (4 with that crowding), and nothing in 14. With O₂ or O₃ as the only co-reactant, all 12 processes of Co, Cu, Ni and W really gave oxides, but it gave the metal in 7. It was off by a mean 122 K (23% of the absolute temperature; +89 K with its sign) in 11 lowest reported temperatures of growth, most of all on the nitrides, against 79 K for guessing their median. In 11 temperatures of decomposition, many only bounds and none on Cu or Ni, it was off by 264 K (51%; +264 K), or 135 K (26%; +84 K) with graphite, against 66 K. Those figures count as 650 °C the 2 that didn't grow below that, and the 7 that didn't decompose (1 with graphite)."], "members": [{"member": "Rh(100)", "note": "No temperature can be given in RPBE. The precursor's carbon has no sink in the model's main runs, so any that stays shuts the face, and limits the growth by assumption. A lack of deposition by the precursor alone, or a window's upper end, is therefore no sign that it's stable. In the other limit, if its carbon can also become graphite with no barrier, which may be too easy, the precursor alone first goes on depositing at 225 °C in rev-vdW-DF2. Only bare C atoms and chains become graphite, so any other fragments can jam the face, and delay that by over 100 K. Near or below the simulated amounts of C*, DFT's layers rebuild the face or react, so their saturation is unsure, and a real face may go on reacting.", "rev-vdW-DF2": 498.0, "r²SCAN+rVV10": 523.0, "optB88-vdW": 473.0}, {"member": "Rh(111)", "note": "No temperature can be given in RPBE. The precursor's carbon has no sink in the model's main runs, so any that stays shuts the face, and limits the growth by assumption. A lack of deposition by the precursor alone, or a window's upper end, is therefore no sign that it's stable. In the other limit, if its carbon can also become graphite with no barrier, which may be too easy, the precursor alone first goes on depositing at 225 °C in rev-vdW-DF2. Only bare C atoms and chains become graphite, so any other fragments can jam the face, and delay that by over 100 K. Near or below the simulated amounts of CHC*, DFT's layers rebuild the face or react, so their saturation is unsure, and a real face may go on reacting.", "rev-vdW-DF2": 498.0, "r²SCAN+rVV10": 498.0, "optB88-vdW": 473.0}, {"member": "Rh(211)", "note": "No temperature can be given in RPBE. In the model all sites are alike, and each fragment and top has the best place that was found, so on this face every site can act as the step's edge, and the terraces have no paths of their own. The precursor's carbon has no sink in the model's main runs, so any that stays shuts the face, and limits the growth by assumption. A lack of deposition by the precursor alone, or a window's upper end, is therefore no sign that it's stable. In the other limit, if its carbon can also become graphite with no barrier, which may be too easy, the precursor alone first goes on depositing at 200 °C in rev-vdW-DF2. Only bare C atoms and chains become graphite, so any other fragments can jam the face, and delay that by over 100 K. Near or below the simulated amounts of C*, DFT's layers rebuild the face or react, so their saturation is unsure, and a real face may go on reacting.", "rev-vdW-DF2": 473.0, "r²SCAN+rVV10": 523.0, "optB88-vdW": 473.0}, {"member": "RhAl(110)", "note": "No temperature can be given in rev-vdW-DF2, r²SCAN+rVV10, optB88-vdW and RPBE. The precursor's carbon has no sink in the model's main runs, so any that stays shuts the face, and limits the growth by assumption. A lack of deposition by the precursor alone, or a window's upper end, is therefore no sign that it's stable. In the other limit, if its carbon can also become graphite with no barrier, which may be too easy, the precursor alone still stops up to 650 °C in rev-vdW-DF2. Other residues, or fragments that don't reach bare C, can still shut the face, so that is no sign of stability either."}], "agreement": {"margin": 25.0, "all methods": {"on_each_member's_sign": {"agree": 3, "disagree": 0}, "on_each_pair's_order": {"agree": 0, "disagree": 0, "too_close_to_tell": 3}}, "r²SCAN+rVV10 against rev-vdW-DF2": {"on_each_member's_sign": {"agree": 3, "disagree": 0}, "on_each_pair's_order": {"agree": 0, "disagree": 0, "too_close_to_tell": 3}, "mean_difference": 25.0, "mean_absolute_difference_as_percent_of_the_mean_size": 5.1, "mean_absolute_difference_in_changes_between_members_as_percent_of_their_mean_size": null}, "optB88-vdW against rev-vdW-DF2": {"on_each_member's_sign": {"agree": 3, "disagree": 0}, "on_each_pair's_order": {"agree": 0, "disagree": 0, "too_close_to_tell": 3}, "mean_difference": -16.7, "mean_absolute_difference_as_percent_of_the_mean_size": 3.4, "mean_absolute_difference_in_changes_between_members_as_percent_of_their_mean_size": null}}}, {"quantity": "the width of the film's window of self-limited growth up to 400 °C, in K (25 for each temperature in it)", "methods_and_checks": ["Our own mean-field simulations of thermal ALD on one face of the film, every 25 °C from 50 to 650 °C, with rate constants from plane-wave DFT: rev-vdW-DF2's structures and vibrations, and each functional's single points. Doses are 10 Pa of the precursor for 2 s and 100 Pa of each co-reactant for 10 s. optB88-vdW is close kin to rev-vdW-DF2, and RPBE has no dispersion, which can give a molecule a false barrier to landing. The model has only the film's own surface and buries free carbon only where a quantity says so, so it can miss the decomposition that ends a real window. It assumes that by-products never return, so that an uphill cycle can run, that a dose of Si or B limits itself, and that just one layer of a compound film can react in a cycle, and mixes freely. It also assumes that H and a co-reactant's own species don't crowd the precursor's, though in DFT's layers they do. Many windows rest on that, so a note gives rev-vdW-DF2's value with shared crowding where it differs. Each cycle has its own list of steps, whose choice can change a carbon-bearing precursor's growth hundreds of times, and decide whether there is any. A full layer can jam, since a step's products need their whole size in it, which can give a false lack of growth. Growth can be very sensitive to those sizes: making one residue 7% smaller cut one cycle's a hundredfold, and giving fragments that differ only in H their own sizes, in place of one, moved some onsets by over 200 K, in several functionals alike. Growth counts as the film's where it's near its composition, the precursor doesn't go on depositing with its residues, and no one foreign solid stays favoured, with over one atom a nm² of its foreign elements on the face, through all the doses (in unlimited growth, the precursor's) of the last cycle, or of most of the last ones where they swing. One usually is after some dose, so a real film may be impure. Growth doesn't count as self-limited where a longer dose of the precursor, or of a co-reactant with Al or Zn, was found to raise the deposit steeply, to several layers. All four functionals put every checked deposition from a halide, a carbonyl or RuO4 too far uphill, by about half of its enthalpy's mean size, so a lack of growth, or etching, may be false even where they agree. This model missed our pass mark against published processes (70% of each outcome right, and temperatures within 50 K, better than guessing their median and 75% in order). So did an earlier version, whose cases guided its changes. It ran at its own doses, on flat faces, and is fitted to no case, but wasn't built blind to any. Growth counted, self-limited or not, at any temperature that the paper tried, unless one foreign solid stayed favoured. The figures are rev-vdW-DF2's. Its new cases are too few for a pass. Of 6 processes that grew the metal, it grew it in 3, but all of those are just old cases with one more dose. In 6 that grew an oxide or a nitride, it grew no metal, but nothing else either. For 7 precursors, its temperatures of decomposition were a mean 219 K from the published ones (42% of the absolute temperature; +162 K with its sign), or 120 K (23%; +40 K) if their carbon can become graphite, against 85 K for guessing their median. Many of the published ones are only upper bounds, and one is disputed. On the old cases, which are no test of the changes, it grew the metal in 19 of the 24 that did (RPBE in 4, and rev-vdW-DF2 in 2 if every adsorbate crowds every other), and wrongly in 3 of the 11 that didn't. It was off by 78 K (16%; +58 K) in 18 lowest reported temperatures of growth, against 47 K for guessing, and by 267 K (50%; +255 K) in 8 of decomposition, or 126 K (24%; +37 K) with graphite, against 86 K. Temperatures outside 50 to 650 °C count as those ends, and without graphite 9 of the 15 precursors didn't decompose below 650 °C. Most of the processes that grew the metal burn the ligands of Ru, Rh or Ir, and none confirms the model's growth from a chloride, or of a silicide or an aluminide. The model also missed our pass mark on published processes for Co, Cu, Ni, Pt, W and four nitrides, with no silicide or aluminide among them. They were listed beforehand, but the model was then changed after runs on closely related cycles, and a few weren't calculated. In rev-vdW-DF2 it grew the metal in 13 of 15 that did (7 if every adsorbate crowds every other, and 4 in RPBE), though two of those were only a Cu precursor's own decomposition. The count stayed at 13 until more of nitrogen's steps were added, which made it 14, but that came after these results had been seen, so the gain is no test. It grew the metal in just 2 of 12 more that had been set aside as poorer tests. It grew a conducting nitride in 2 of 10 that did, and only from 450 °C. Of 28 that gave an oxide, another nitride or nothing, it wrongly grew the conductor in 11 (4 with that crowding), and nothing in 14. With O₂ or O₃ as the only co-reactant, all 12 processes of Co, Cu, Ni and W really gave oxides, but it gave the metal in 7. It was off by a mean 122 K (23% of the absolute temperature; +89 K with its sign) in 11 lowest reported temperatures of growth, most of all on the nitrides, against 79 K for guessing their median. In 11 temperatures of decomposition, many only bounds and none on Cu or Ni, it was off by 264 K (51%; +264 K), or 135 K (26%; +84 K) with graphite, against 66 K. Those figures count as 650 °C the 2 that didn't grow below that, and the 7 that didn't decompose (1 with graphite)."], "members": [{"member": "Rh(100)", "note": "The precursor's carbon has no sink in the model's main runs, so any that stays shuts the face, and limits the growth by assumption. A lack of deposition by the precursor alone, or a window's upper end, is therefore no sign that it's stable. In the other limit, if its carbon can also become graphite with no barrier, which may be too easy, the precursor alone first goes on depositing at 225 °C in rev-vdW-DF2. Only bare C atoms and chains become graphite, so any other fragments can jam the face, and delay that by over 100 K. Near or below the simulated amounts of C*, DFT's layers rebuild the face or react, so their saturation is unsure, and a real face may go on reacting.", "rev-vdW-DF2": 0.0, "r²SCAN+rVV10": 0.0, "optB88-vdW": 0.0, "RPBE": 0.0}, {"member": "Rh(111)", "note": "The precursor's carbon has no sink in the model's main runs, so any that stays shuts the face, and limits the growth by assumption. A lack of deposition by the precursor alone, or a window's upper end, is therefore no sign that it's stable. In the other limit, if its carbon can also become graphite with no barrier, which may be too easy, the precursor alone first goes on depositing at 225 °C in rev-vdW-DF2. Only bare C atoms and chains become graphite, so any other fragments can jam the face, and delay that by over 100 K. Near or below the simulated amounts of CHC*, DFT's layers rebuild the face or react, so their saturation is unsure, and a real face may go on reacting.", "rev-vdW-DF2": 0.0, "r²SCAN+rVV10": 0.0, "optB88-vdW": 0.0, "RPBE": 0.0}, {"member": "Rh(211)", "note": "In the model all sites are alike, and each fragment and top has the best place that was found, so on this face every site can act as the step's edge, and the terraces have no paths of their own. The precursor's carbon has no sink in the model's main runs, so any that stays shuts the face, and limits the growth by assumption. A lack of deposition by the precursor alone, or a window's upper end, is therefore no sign that it's stable. In the other limit, if its carbon can also become graphite with no barrier, which may be too easy, the precursor alone first goes on depositing at 200 °C in rev-vdW-DF2. Only bare C atoms and chains become graphite, so any other fragments can jam the face, and delay that by over 100 K. Near or below the simulated amounts of C*, DFT's layers rebuild the face or react, so their saturation is unsure, and a real face may go on reacting.", "rev-vdW-DF2": 0.0, "r²SCAN+rVV10": 0.0, "optB88-vdW": 0.0, "RPBE": 0.0}, {"member": "RhAl(110)", "note": "The precursor's carbon has no sink in the model's main runs, so any that stays shuts the face, and limits the growth by assumption. A lack of deposition by the precursor alone, or a window's upper end, is therefore no sign that it's stable. In the other limit, if its carbon can also become graphite with no barrier, which may be too easy, the precursor alone still stops up to 650 °C in rev-vdW-DF2. Other residues, or fragments that don't reach bare C, can still shut the face, so that is no sign of stability either.", "rev-vdW-DF2": 0.0, "r²SCAN+rVV10": 0.0, "optB88-vdW": 0.0, "RPBE": 0.0}], "agreement": {"margin": 25.0, "all methods but RPBE": {"on_each_member's_sign": {"agree": 0, "disagree": 0, "too_close_to_tell": 4}, "on_each_pair's_order": {"agree": 0, "disagree": 0, "too_close_to_tell": 6}}, "all methods": {"on_each_member's_sign": {"agree": 0, "disagree": 0, "too_close_to_tell": 4}, "on_each_pair's_order": {"agree": 0, "disagree": 0, "too_close_to_tell": 6}}, "r²SCAN+rVV10 against rev-vdW-DF2": {"on_each_member's_sign": {"agree": 0, "disagree": 0, "too_close_to_tell": 4}, "on_each_pair's_order": {"agree": 0, "disagree": 0, "too_close_to_tell": 6}, "mean_difference": 0.0, "mean_absolute_difference_as_percent_of_the_mean_size": null, "mean_absolute_difference_in_changes_between_members_as_percent_of_their_mean_size": null}, "optB88-vdW against rev-vdW-DF2": {"on_each_member's_sign": {"agree": 0, "disagree": 0, "too_close_to_tell": 4}, "on_each_pair's_order": {"agree": 0, "disagree": 0, "too_close_to_tell": 6}, "mean_difference": 0.0, "mean_absolute_difference_as_percent_of_the_mean_size": null, "mean_absolute_difference_in_changes_between_members_as_percent_of_their_mean_size": null}, "RPBE against rev-vdW-DF2": {"on_each_member's_sign": {"agree": 0, "disagree": 0, "too_close_to_tell": 4}, "on_each_pair's_order": {"agree": 0, "disagree": 0, "too_close_to_tell": 6}, "mean_difference": 0.0, "mean_absolute_difference_as_percent_of_the_mean_size": null, "mean_absolute_difference_in_changes_between_members_as_percent_of_their_mean_size": null}}}]}